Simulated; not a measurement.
{"material": "Fm-3m HfN(100) on R-3m NaYS₂(10-11)", "family": "metals on semiconductors and insulators", "design": {"substrate": "NaYS2", "film": "HfN", "fit": 1}, "method": "One abrupt interface between two stoichiometric slabs in vacuum, at 0 K, with the film strained to the substrate. Indices are on the axes of each space group's standard setting. Each crystal was relaxed beforehand in r²SCAN+rVV10 in VASP. The learned potential PET-MAD ranked its faces and endings, and with D3 chose the arrangement, and but for magnetic metals and some other magnets set the film's thinning and inner displacements and each slab's far face, which DFT holds as they are. r²SCAN+rVV10 in our DFT code (PAW, 480 eV, dipole correction) relaxed up to 6 Å on each side of the interface, and the same atoms of each slab alone, for up to three pairs of endings. The values are those of the pair with the highest work of separation less the cost of its two cuts, which is the potential's less what the bare slabs gain in DFT. Band edges are those of the unstrained bulk crystals in HSE06, plus any spin–orbit shift from r²SCAN in VASP, lined up by the atoms' potentials in each slab's middle, and followed to the interface along any field there.", "check_against_measurements": {"summary": "The barriers were compared with published measurements on 249 pairs, whatever face was measured and with a pair's two barriers related by its measured gap, and were 0.45 eV off for electrons and 0.53 for holes (root mean square), with the largest misses on wide gaps. Their differences between two substrates under one metal beat predicting none, though for electrons only narrowly without the gaps of over 5 eV, but those between two metals on one substrate didn't: they were 0.44 eV off against 0.38, though 70% of those measured at 0.2 eV or more had the right sign. The works were compared with those of 62 pairs, mostly from liquid drops on ceramics or glass and then raised by 28% (the median by which the solid metals' calculated surface energies exceed their liquids' measured surface tensions), and were 0.76 J/m² too high on average, most of all on nitrides, SiC and diamond, and their differences were worse than predicting none (1.04 against 0.54 J/m²). The dipole is unchecked. Where two metals' barriers were calculated to differ by 0.65 eV or more, the measured difference was typically a third of that, so a ranking of metals is the calculation's, and may not hold in real contacts. The 25 electron barriers that were calculated at 0.6 eV or less, with 1.5 eV or more for holes, were 0.5 eV too low on average. About a fifth of the library was added after this comparison: most of its magnets, ordered alloys and semimetals, every crystal of over 24 atoms, and those with Pr, Nd or a noble gas. Eleven electron barriers with those metals, seven of them Cr's, were then 0.77 eV off, or 0.43 without Cr on BN, which was 2.2 eV too low. Three more were stopped unfinished.", "properties": {"electron barrier": {"bar": "missed, with an error in a change of substrate of 0.63 eV, against a bar of 0.40 and 1.31 for predicting no change", "least_change_taken_as_resolved": "0.65 eV"}, "hole barrier": {"bar": "missed, with an error in a change of substrate of 0.80 eV, against a bar of 0.40 and 1.71 for predicting no change", "least_change_taken_as_resolved": "0.8 eV"}}, "failed": {"a barrier's change between two metals on one substrate": "an error of 0.44 eV, against a bar of 0.40 and 0.38 for predicting no change", "work of separation": "an error in a change of 1.04 J/m², against a bar of 0.45 and 0.54 for predicting no change"}}, "known_limit": "Against measurements of liquid metals on crystals with a gap, this method's works of separation did worse than predicting no change. They are those of ideal, clean faces, and can be many times the measured ones, above all on diamond, SiC and nitrides. Our DFT code often warns that a k-mesh, which is shifted off Γ, lacks the crystal's symmetry. For 107 bulk crystals with that warning, the HSE06 gaps were within 0.1 eV of VASP's. Its effect on the slabs is untested.", "warnings": ["Nothing tests how far the two crystals would react in time, or whether this interface could be grown. Other faces, endings or oxygen contents can give very different values."], "caution": "Some of these results are doubtful; see the notes after them.", "substrate": {"formula": "NaYS2", "space_group": "R-3m", "lattice_lengths_A": [3.959, 3.959, 19.667], "face": "(10-11)", "cells_in_the_ending": 2, "outer_planes_before_relaxing": "Na, S₂ at 0.8 Å, Y₂ at 1.7 Å, S₂ at 2.6 Å", "on_the_relaxed_bare_face": "each element's outermost atom lies at a depth of 0.0 Å for Na, 0.5 Å for S and 1.5 Å for Y", "hse06_gap_eV": 3.18, "r2scan_rvv10_gap_without_spin_orbit_coupling_eV": 2.63, "spin_orbit_coupling_included": true, "bare_ionisation_energy_eV": 5.75, "bare_electron_affinity_eV": 2.57}, "film": {"formula": "HfN", "space_group": "Fm-3m", "lattice_lengths_A": [4.514, 4.514, 4.514], "face": "(100)", "cells_in_the_ending": 1, "outer_planes_before_relaxing": "HfN, HfN at 2.3 Å", "on_the_relaxed_bare_face": "each element's outermost atom lies at a depth of 0.0 Å for N and 0.2 Å for Hf", "note": "The lattice lengths are the unstrained crystal's, and the bare levels the strained film's.", "bare_work_function_eV": 2.39}, "fit": "11 cells of HfN(100) on 4 of NaYS₂(10-11), with [01-3] along [01-1-1], in 105.4 Å² and 228 atoms; the film is strained by −1.9% and −4.2% in the plane and +1.1% along its normal", "values": {"electron_barrier_eV": 0.23, "hole_barrier_eV": 2.95, "work_of_separation_J_per_m2": 0.84, "shortest_distance_across_A": 2.49, "interface_dipole_eV": -0.41}, "standard_errors": {"electron_barrier_eV": 0.2, "hole_barrier_eV": 0.2, "interface_dipole_eV": 0.2}, "definitions": {"electron_barrier_eV": "The substrate's conduction edge less the Fermi level.", "hole_barrier_eV": "The Fermi level less the substrate's valence edge.", "work_of_separation_J_per_m2": "The energy to part the interface into two relaxed slabs, with the film still strained.", "shortest_distance_across_A": "The shortest distance between an atom of the substrate and one of the film.", "interface_dipole_eV": "How far joining raises the film's levels against the substrate's, from where a common vacuum level puts them.", "standard_errors": "Rough allowances for tied endings, a field in a slab, charge in r²SCAN's bands or a semimetal's gap on the k-mesh. They aren't statistical, and leave out the method's own error."}, "search": ["the learned potential PET-MAD, with D3's dispersion, relaxed 32 placings, and has a work of separation of 0.80 J/m² for this one", "NaYS₂(10-11) is made neutral by a partly filled outer plane, and ends, before relaxing and in 2 cells of its face, in Na, S₂ at 0.8 Å, Y₂ at 1.7 Å, S₂ at 2.6 Å", "HfN ends, before relaxing and in one cell of its face, in HfN, HfN at 2.3 Å"], "other_endings": [], "bonding": "shortest distance across 2.49 Å (N–Na, the film's atom first); contacts within 1.17 times their covalent radii and 0.7 Å of both atoms' shortest: N–Na 0.9 per nm² at 2.49 Å, Hf–S 6.6 per nm² at 2.62–2.97 Å, Hf–Na 1.9 per nm² at 3.08–3.12 Å, Hf–Y 2.8 per nm² at 3.57–3.96 Å", "structure": {"cell_A": [[-1.979, 6.654, 0.0], [-13.855, -6.654, 0.0], [0.0, 0.0, 48.0]], "symbols": "Na S S Y Y S S Na Na S S Y Y S S Na Na S S Y Y S S Na Na S S Y Y S S Na Na S S Y Y S S Na Na S S Y Y S S Na Na S S Y Y S S Na Na S S Y Y S S Na Na S S Y Y S S Na Na S S Y Y S S Na Na S S Y Y S S Na Na S S Y Y S S Na Hf N Hf N Hf N Hf N Hf N Hf N Hf N Hf N Hf N Hf N Hf N Hf N Hf N Hf N Hf N Hf N Hf N Hf N Hf N Hf N Hf N Hf N Hf N Hf N Hf N Hf N Hf N Hf N Hf N Hf N Hf N Hf N Hf N Hf N Hf N Hf N Hf N Hf N Hf N Hf N Hf N Hf N Hf N Hf N Hf N Hf N Hf N Hf N Hf N Hf N Hf N Hf N Hf N Hf N Hf N Hf N Hf N Hf N Hf N Hf N Hf N Hf N Hf N Hf N Hf N Hf N", "substrate_atoms": 96, "positions_from_the_learned_potential_A": [[-5.97, 3.41, 7.27], [-3.99, 5.14, 7.78], [-5.9, -1.44, 7.75], [-7.94, -0.14, 8.77], [-3.94, -0.04, 8.82], [-5.96, 1.74, 9.49], [-1.95, 1.7, 9.54], [-3.93, 3.66, 10.3], [-7.95, 3.68, 10.29], [-1.97, 5.61, 11.25], [-3.97, -1.03, 11.26], [-5.94, 0.7, 12.07], [-1.97, 0.69, 12.06], [-3.96, 2.37, 12.93], [-7.92, 2.37, 12.93], [-1.98, 4.3, 13.76], [-5.94, 4.3, 13.76], [-5.94, -0.42, 14.58], [-1.98, -0.42, 14.58], [-3.96, 1.27, 15.44], [-7.92, 1.27, 15.44], [-1.98, 2.96, 16.31], [-5.94, 2.96, 16.31], [-5.94, -1.77, 17.13], [-3.96, 4.89, 17.13], [-3.96, 0.17, 17.96], [-7.92, 0.17, 17.96], [-1.98, 1.86, 18.82], [-5.94, 1.86, 18.82], [-7.92, 3.54, 19.69], [-3.96, 3.54, 19.69], [-3.96, -1.18, 20.51], [-1.98, 5.48, 20.51], [-1.98, 0.76, 21.33], [-5.94, 0.76, 21.33], [-7.9, 2.42, 22.14], [-3.95, 2.48, 22.13], [-5.97, 4.21, 23.04], [-1.98, 4.15, 23.12], [-1.98, -0.54, 23.91], [-6.0, -0.56, 23.84], [-7.85, 1.32, 24.73], [-4.0, 1.48, 24.66], [-5.99, 3.17, 25.44], [-2.0, 3.1, 25.6], [-4.13, 4.8, 26.51], [-6.08, -2.1, 26.62], [-4.17, -0.03, 26.68], [-11.91, -3.25, 7.27], [-9.93, -1.52, 7.78], [-13.82, -1.44, 7.75], [-2.0, 6.52, 8.77], [-11.85, -0.04, 8.82], [-11.9, -4.92, 9.49], [-9.87, 1.7, 9.54], [-9.86, -2.99, 10.3], [-13.88, -2.98, 10.29], [-7.91, -1.04, 11.25], [-11.89, -1.03, 11.26], [-13.86, 0.7, 12.07], [-9.89, 0.69, 12.06], [-9.9, -4.29, 12.93], [-13.86, -4.29, 12.93], [-7.92, -2.36, 13.76], [-11.88, -2.36, 13.76], [-13.86, -0.42, 14.58], [-9.9, -0.42, 14.58], [-11.88, 1.27, 15.44], [-13.86, -5.39, 15.44], [-7.92, -3.7, 16.31], [-11.88, -3.7, 16.31], [-13.86, -1.77, 17.13], [-9.9, -1.77, 17.13], [-11.88, 0.17, 17.96], [-13.86, -6.49, 17.96], [-9.9, 1.86, 18.82], [-11.88, -4.8, 18.82], [-13.86, -3.11, 19.69], [-9.9, -3.11, 19.69], [-11.88, -1.18, 20.51], [-7.92, -1.18, 20.51], [-9.9, 0.76, 21.33], [-13.86, 0.76, 21.33], [-13.87, -4.22, 22.19], [-9.91, -4.24, 22.12], [-11.85, -2.55, 23.13], [-7.91, -2.53, 23.04], [-9.8, -0.63, 23.82], [-13.9, -0.62, 23.89], [-13.92, -5.32, 24.77], [-11.83, 1.23, 24.66], [-11.87, -3.78, 25.48], [-7.86, -3.68, 25.4], [-9.8, -2.35, 26.53], [-13.7, -2.16, 26.58], [-11.57, -0.47, 26.61], [-1.2, -0.02, 40.5], [-1.92, 4.82, 40.73], [-1.92, 4.82, 38.32], [-1.2, -0.02, 38.32], [-1.2, -0.02, 36.04], [-1.92, 4.82, 36.04], [-1.92, 4.82, 33.73], [-1.2, -0.02, 33.81], [-1.2, -0.03, 31.53], [-1.92, 4.81, 31.42], [-1.91, 4.81, 29.24], [-1.17, -0.03, 29.19], [-4.26, 0.59, 40.5], [-3.0, -1.23, 40.73], [-3.0, -1.23, 38.32], [-4.26, 0.59, 38.32], [-4.26, 0.59, 36.04], [-3.0, -1.23, 36.04], [-3.0, -1.24, 33.73], [-4.26, 0.58, 33.79], [-4.25, 0.55, 31.49], [-2.98, -1.26, 31.42], [-2.92, -1.3, 29.19], [-4.23, 0.52, 29.07], [-3.72, 3.61, 40.5], [-2.46, 1.8, 40.73], [-2.46, 1.8, 38.32], [-3.72, 3.61, 38.32], [-3.72, 3.61, 36.04], [-2.46, 1.8, 36.04], [-2.46, 1.79, 33.74], [-3.72, 3.6, 33.83], [-3.71, 3.59, 31.55], [-2.46, 1.77, 31.43], [-2.45, 1.77, 29.24], [-3.7, 3.55, 29.31], [-7.86, -1.83, 40.5], [-8.58, 3.01, 40.73], [-8.58, 3.01, 38.32], [-7.86, -1.83, 38.32], [-7.86, -1.83, 36.04], [-8.58, 3.01, 36.04], [-8.59, 3.01, 33.71], [-7.86, -1.83, 33.81], [-7.87, -1.83, 31.51], [-8.57, 3.01, 31.38], [-8.55, 3.02, 29.17], [-7.89, -1.82, 29.25], [-7.32, 1.19, 40.5], [-6.06, -0.62, 40.73], [-6.06, -0.62, 38.32], [-7.32, 1.19, 38.32], [-7.32, 1.19, 36.04], [-6.06, -0.62, 36.04], [-6.06, -0.63, 33.71], [-7.32, 1.19, 33.79], [-7.32, 1.18, 31.48], [-6.06, -0.64, 31.4], [-6.06, -0.68, 29.2], [-7.31, 1.17, 29.07], [-6.78, 4.22, 40.5], [-5.52, 2.4, 40.73], [-5.52, 2.4, 38.32], [-6.78, 4.22, 38.32], [-6.78, 4.22, 36.04], [-5.52, 2.4, 36.04], [-5.52, 2.39, 33.73], [-6.78, 4.21, 33.82], [-6.77, 4.2, 31.52], [-5.51, 2.37, 31.44], [-5.5, 2.35, 29.32], [-6.71, 4.17, 29.29], [-11.46, -4.25, 40.5], [-12.18, 0.59, 40.73], [-12.18, 0.59, 38.32], [-11.46, -4.25, 38.32], [-11.46, -4.25, 36.04], [-12.18, 0.59, 36.04], [-12.18, 0.6, 33.73], [-11.46, -4.25, 33.79], [-11.47, -4.21, 31.49], [-12.19, 0.61, 31.48], [-12.21, 0.65, 29.37], [-11.5, -4.23, 29.08], [-10.92, -1.23, 40.5], [-9.66, -3.04, 40.73], [-9.66, -3.04, 38.32], [-10.92, -1.23, 38.32], [-10.92, -1.23, 36.04], [-9.66, -3.04, 36.04], [-9.66, -3.04, 33.72], [-10.92, -1.22, 33.8], [-10.94, -1.22, 31.5], [-9.67, -3.02, 31.4], [-9.69, -3.0, 29.1], [-10.98, -1.16, 29.17], [-10.38, 1.8, 40.5], [-9.12, -0.02, 40.73], [-9.12, -0.02, 38.32], [-10.38, 1.8, 38.32], [-10.38, 1.8, 36.04], [-9.12, -0.02, 36.04], [-9.12, -0.01, 33.71], [-10.38, 1.8, 33.77], [-10.39, 1.84, 31.47], [-9.13, -0.01, 31.43], [-9.13, 0.01, 29.29], [-10.39, 1.82, 29.03], [-14.52, -3.65, 40.5], [-13.26, -5.46, 40.73], [-13.26, -5.46, 38.32], [-14.52, -3.65, 38.32], [-14.52, -3.65, 36.04], [-13.26, -5.46, 36.04], [-13.26, -5.46, 33.74], [-14.52, -3.65, 33.82], [-14.53, -3.65, 31.54], [-13.26, -5.45, 31.46], [-13.27, -5.45, 29.33], [-14.53, -3.67, 29.26], [-13.98, -0.62, 40.5], [-12.72, -2.44, 40.73], [-12.72, -2.44, 38.32], [-13.98, -0.62, 38.32], [-13.98, -0.62, 36.04], [-12.72, -2.44, 36.04], [-12.72, -2.43, 33.73], [-13.98, -0.62, 33.82], [-13.99, -0.62, 31.54], [-12.74, -2.42, 31.42], [-12.78, -2.41, 29.17], [-13.99, -0.58, 29.24]], "relaxed_positions_A": [[-5.97, 3.41, 7.27], [-3.99, 5.14, 7.78], [-5.9, -1.44, 7.75], [-7.94, -0.14, 8.77], [-3.94, -0.04, 8.82], [-5.96, 1.74, 9.49], [-1.95, 1.7, 9.54], [-3.93, 3.66, 10.3], [-7.95, 3.68, 10.29], [-1.97, 5.61, 11.25], [-3.97, -1.03, 11.26], [-5.94, 0.7, 12.07], [-1.97, 0.69, 12.06], [-3.96, 2.37, 12.93], [-7.92, 2.37, 12.93], [-1.98, 4.3, 13.76], [-5.94, 4.3, 13.76], [-5.94, -0.42, 14.58], [-1.98, -0.42, 14.58], [-3.96, 1.27, 15.44], [-7.92, 1.27, 15.44], [-1.98, 2.96, 16.31], [-5.94, 2.96, 16.31], [-5.94, -1.77, 17.13], [-3.96, 4.89, 17.13], [-3.96, 0.17, 17.96], [-7.92, 0.17, 17.96], [-1.98, 1.86, 18.82], [-5.94, 1.86, 18.82], [-7.92, 3.54, 19.69], [-3.96, 3.54, 19.69], [-3.96, -1.18, 20.51], [-1.98, 5.48, 20.51], [-1.98, 0.76, 21.33], [-5.94, 0.76, 21.33], [-7.88, 2.43, 22.21], [-3.96, 2.49, 22.17], [-5.96, 4.16, 23.12], [-1.98, 4.12, 23.12], [-1.97, -0.6, 23.9], [-5.99, -0.59, 23.88], [-7.86, 1.33, 24.75], [-4.01, 1.39, 24.58], [-5.93, 3.08, 25.67], [-2.01, 2.93, 25.59], [-3.94, 4.86, 26.58], [-6.09, -2.09, 26.68], [-4.16, 0.04, 26.71], [-11.91, -3.25, 7.27], [-9.93, -1.52, 7.78], [-13.82, -1.44, 7.75], [-2.0, 6.52, 8.77], [-11.85, -0.04, 8.82], [-11.9, -4.92, 9.49], [-9.87, 1.7, 9.54], [-9.86, -2.99, 10.3], [-13.88, -2.98, 10.29], [-7.91, -1.04, 11.25], [-11.89, -1.03, 11.26], [-13.86, 0.7, 12.07], [-9.89, 0.69, 12.06], [-9.9, -4.29, 12.93], [-13.86, -4.29, 12.93], [-7.92, -2.36, 13.76], [-11.88, -2.36, 13.76], [-13.86, -0.42, 14.58], [-9.9, -0.42, 14.58], [-11.88, 1.27, 15.44], [-13.86, -5.39, 15.44], [-7.92, -3.7, 16.31], [-11.88, -3.7, 16.31], [-13.86, -1.77, 17.13], [-9.9, -1.77, 17.13], [-11.88, 0.17, 17.96], [-13.86, -6.49, 17.96], [-9.9, 1.86, 18.82], [-11.88, -4.8, 18.82], [-13.86, -3.11, 19.69], [-9.9, -3.11, 19.69], [-11.88, -1.18, 20.51], [-7.92, -1.18, 20.51], [-9.9, 0.76, 21.33], [-13.86, 0.76, 21.33], [-13.85, -4.22, 22.24], [-9.93, -4.21, 22.18], [-11.86, -2.63, 23.28], [-7.91, -2.55, 23.09], [-9.8, -0.65, 23.82], [-13.91, -0.67, 23.86], [-13.92, -5.41, 24.7], [-11.8, 1.2, 24.57], [-11.86, -4.05, 25.78], [-7.89, -3.73, 25.47], [-9.86, -2.37, 26.58], [-13.81, -2.31, 26.69], [-11.79, -0.58, 26.44], [-1.21, -0.05, 40.52], [-1.93, 4.79, 40.76], [-1.93, 4.79, 38.34], [-1.21, -0.05, 38.35], [-1.21, -0.05, 36.07], [-1.93, 4.79, 36.07], [-1.93, 4.78, 33.78], [-1.21, -0.07, 33.85], [-1.19, -0.08, 31.54], [-1.93, 4.78, 31.49], [-1.94, 4.7, 28.63], [-1.16, -0.1, 29.2], [-4.27, 0.55, 40.52], [-3.01, -1.26, 40.76], [-3.01, -1.26, 38.34], [-4.27, 0.55, 38.35], [-4.27, 0.55, 36.07], [-3.01, -1.26, 36.07], [-3.0, -1.27, 33.72], [-4.27, 0.54, 33.84], [-4.25, 0.53, 31.52], [-2.98, -1.29, 31.41], [-2.91, -1.35, 29.21], [-4.22, 0.48, 29.16], [-3.73, 3.58, 40.52], [-2.47, 1.76, 40.76], [-2.47, 1.76, 38.34], [-3.73, 3.58, 38.35], [-3.73, 3.58, 36.07], [-2.47, 1.76, 36.07], [-2.47, 1.75, 33.73], [-3.73, 3.58, 33.85], [-3.7, 3.55, 31.53], [-2.46, 1.73, 31.38], [-2.45, 1.75, 29.18], [-3.65, 3.54, 29.34], [-7.87, -1.87, 40.52], [-8.59, 2.97, 40.76], [-8.59, 2.97, 38.34], [-7.87, -1.87, 38.35], [-7.87, -1.87, 36.07], [-8.59, 2.97, 36.07], [-8.59, 2.97, 33.7], [-7.87, -1.87, 33.85], [-7.87, -1.87, 31.53], [-8.58, 2.97, 31.36], [-8.56, 3.0, 29.16], [-7.9, -1.85, 29.3], [-7.33, 1.16, 40.52], [-6.07, -0.66, 40.76], [-6.07, -0.66, 38.34], [-7.33, 1.16, 38.35], [-7.33, 1.16, 36.07], [-6.07, -0.66, 36.07], [-6.07, -0.67, 33.71], [-7.33, 1.15, 33.84], [-7.3, 1.16, 31.52], [-6.06, -0.68, 31.37], [-6.06, -0.71, 29.16], [-7.33, 1.14, 29.2], [-6.79, 4.18, 40.52], [-5.53, 2.37, 40.76], [-5.53, 2.37, 38.34], [-6.79, 4.18, 38.35], [-6.79, 4.18, 36.07], [-5.53, 2.37, 36.07], [-5.52, 2.36, 33.73], [-6.79, 4.18, 33.85], [-6.75, 4.15, 31.52], [-5.5, 2.34, 31.36], [-5.5, 2.3, 29.12], [-6.71, 4.14, 29.31], [-11.47, -4.29, 40.52], [-12.18, 0.55, 40.76], [-12.19, 0.55, 38.34], [-11.47, -4.29, 38.35], [-11.47, -4.29, 36.07], [-12.19, 0.55, 36.07], [-12.2, 0.56, 33.72], [-11.47, -4.28, 33.84], [-11.49, -4.26, 31.52], [-12.22, 0.58, 31.39], [-12.23, 0.63, 29.23], [-11.51, -4.21, 29.21], [-10.93, -1.26, 40.52], [-9.67, -3.08, 40.76], [-9.67, -3.08, 38.34], [-10.93, -1.26, 38.35], [-10.93, -1.26, 36.07], [-9.67, -3.08, 36.07], [-9.67, -3.06, 33.71], [-10.93, -1.26, 33.85], [-10.96, -1.24, 31.53], [-9.69, -3.05, 31.39], [-9.7, -3.02, 29.11], [-11.0, -1.2, 29.23], [-10.39, 1.76, 40.52], [-9.13, -0.05, 40.76], [-9.13, -0.05, 38.34], [-10.39, 1.76, 38.35], [-10.39, 1.76, 36.07], [-9.13, -0.05, 36.07], [-9.13, -0.05, 33.7], [-10.4, 1.77, 33.83], [-10.41, 1.79, 31.51], [-9.14, -0.03, 31.38], [-9.14, -0.02, 29.26], [-10.41, 1.8, 29.1], [-14.52, -3.68, 40.52], [-13.26, -5.5, 40.76], [-13.27, -5.5, 38.34], [-14.53, -3.68, 38.35], [-14.53, -3.68, 36.07], [-13.27, -5.5, 36.07], [-13.27, -5.5, 33.73], [-14.53, -3.67, 33.85], [-14.55, -3.68, 31.54], [-13.28, -5.49, 31.36], [-13.27, -5.52, 29.18], [-14.55, -3.68, 29.32], [-13.98, -0.66, 40.52], [-12.72, -2.47, 40.76], [-12.73, -2.47, 38.34], [-13.99, -0.66, 38.35], [-13.99, -0.66, 36.07], [-12.73, -2.47, 36.07], [-12.73, -2.46, 33.73], [-13.99, -0.66, 33.85], [-14.02, -0.65, 31.52], [-12.75, -2.46, 31.43], [-12.81, -2.43, 29.21], [-14.07, -0.67, 29.31]], "largest_force_eV_per_A": 0.044}, "notes_on_the_results": {"warnings": ["NaYS₂'s bare levels, and so the dipole, are those of its partly filled plane, and may be far from a real surface's. So may the line-up, where the crystals hardly bond.", "The Fermi level has reached r²SCAN's own conduction band, whose carriers hold it back, so the barriers are less sure. The edges are read just behind the relaxed atoms."]}, "run_times": ["structure search with the learned potential PET-MAD and D3 (228 atoms): 169 s on 16 vCPUs (AMD EPYC).", "r²SCAN+rVV10 potentials and edges of a bulk crystal in our DFT code (4 atoms): 6 s on 16 vCPUs (AMD EPYC).", "HSE06 band edges of a bulk crystal in our DFT code (4 atoms): 6 s on 16 vCPUs (AMD EPYC).", "r²SCAN+rVV10 relaxation of a slab in our DFT code, 2 runs (96 to 228 atoms): 53 to 1,540 s each on 16 vCPUs (Intel Xeon).", "r²SCAN+rVV10 single point of a slab in our DFT code (228 atoms): 471 s on 60 vCPUs (AMD EPYC).", "r²SCAN+rVV10 single point of a slab in our DFT code (96 atoms): 235 s on 16 vCPUs (Intel Xeon).", "r²SCAN+rVV10 relaxation of a slab in our DFT code (132 atoms): 4,000 s on 16 vCPUs (Intel Xeon).", "r²SCAN+rVV10 single point of a slab in our DFT code (132 atoms): 2,444 s on 16 vCPUs (Intel Xeon)."]}